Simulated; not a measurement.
{"property": "structure and energy of a dislocation's core", "host": "SiC", "host_structure": "zinc-blende", "dislocation": "30° Shockley partial", "burgers_vector": "1/6⟨112⟩, 1.78 Å long", "line": "⟨110⟩", "glide_plane": "{111}", "form": "glide set, with its core atoms paired along the line", "series": "The 30° Shockley partial by host and by form, and the dislocations of 3C-SiC.", "cell": "A periodic cell of 288 atoms, 6.2 Å long along the line, has two straight dislocations of opposite sign, joined by a ribbon of intrinsic stacking fault. Each lies 15 Å from the nearest other, and the cell was strained to cancel its mean stress, except along the line. The two cores are chemically unlike.", "method": "Plane-wave PAW DFT, at 0 K, with no vibrations or spin–orbit coupling. Every run has a cutoff of 330 eV (the middle of its fade, and below the program's default for many elements) and Gaussian smearing of 0.01 eV. r²SCAN relaxed the structures, at its own lattice. The values in HSE06 and a dielectric-dependent r²SCAN hybrid (15.3% exact exchange, which is 1/ε∞ in r²SCAN) are single points on those. Each supercell's energy follows the DFT code's search for lower electronic states, magnetic ones included. Forces are under 0.005 eV/Å on a 1×1×2 k-mesh that is shifted by a quarter step. The final energies and bands are on Γ-centred meshes, of 1×1×6 in r²SCAN, and 1×1×4 in HSE06 and the dielectric-dependent r²SCAN hybrid.", "search": "Classical potentials, fitted to other crystals of this sort or to this one, relaxed 693 starts from elasticity, some after heating. DFT relaxed 3 of their low or well-known forms. The learned potential PET-MAD then relaxed 320 random leaps from the lowest, and DFT relaxed 1 of its other forms. Only neutral, stoichiometric cells of this period were tried.", "definition": "Energies are for each Å of one dislocation, as the mean of the two. The excess is over the same atoms in the perfect crystal, and depends on this cell. The core's energy is that less the array's anisotropic elastic energy and the fault's, such that a lone dipole of width d along x has 2 E_core + 2 K ln(d/b) + γd. So it depends on the choice of b as the core's radius. The excess volume is the cell's over the crystal's for the same atoms, at the crystal's length along the line. Forms are compared by the core's energy, with r²SCAN's elastic and fault energies in every method.", "known_errors": "This kind of calculation missed its check against measurements. Only 4 of 11 HSE06 level depths were within a factor of 1.5 (median error 61%), and those of partials in CdTe, ZnSe and GaN, which charge each other in these cells, were 680–850% too deep. r²SCAN matched 9 of 11 imaged forms, no better than guessing, missing AlN's edge and GaN's mixed core. Two spacings in CdTe were 1% and 11% too wide. Energies and bond lengths are unchecked. For the lowest forms of 12 partials and Lomer dislocations, a cell with 1.8 times the atoms changed the core's energy by 0.005 eV/Å (2%) on average, and the array's HSE06 gap by 0.05 eV (5%). Split and metallic cores can change several times as much. In 19 random cases, twice as many leaps from another seed found a lower form twice, by up to 0.015 eV/Å (4%), and once missed the first search's, by 0.07 eV/Å (12%). In 58 tests of r²SCAN, PBEsol and RPBE on small cells, these settings gave forces within 0.5% of those at 600 eV with the default cores.", "excess_energy_eV_per_ang": {"r²SCAN": 0.959, "HSE06": 0.946, "dielectric-dependent r²SCAN hybrid": 0.991}, "agreement": "They span 0.045 eV/Å, or 5% of their mean size.", "in_r²SCAN": {"core_energy_eV_per_ang": 0.393, "elastic_energy_eV_per_ang": 0.559, "prefactor_K_eV_per_ang": 0.319, "fault_energy_mJ_per_m2": 15, "excess_volume_ang3_per_ang": 1.2, "crystal": {"lattice_ang": {"a": 4.356}, "stiffness_GPa": {"C11": 413, "C12": 134, "C44": 260}}}, "forms": {"energy_over_r²SCAN's_lowest_form_eV_per_ang": {"glide set, with its core atoms paired along the line": {"r²SCAN": 0.0, "HSE06": 0.0, "dielectric-dependent r²SCAN hybrid": 0.0}, "shuffle set, without the glide set's core column": {"r²SCAN": 0.852, "HSE06": 0.93, "dielectric-dependent r²SCAN hybrid": 0.892}}, "agreement": "No method puts another form more than 0.005 eV/Å below r²SCAN's lowest.", "caution": "Some of these results are doubtful; see the notes after them.", "starts_that_gave_no_form_of_their_own": {"glide set, unreconstructed": "It became like the form: glide set, with its core atoms paired along the line."}, "notes_on_the_results": {"caution": ["The forms' two cores ended from 15 to 17 Å apart along x. The elastic term makes up for that only roughly: one 60° core of Si differed by 0.06 eV/Å (18%) between 17 and 21 Å."]}}, "Kohn_Sham_levels": {"about": "In eV above the perfect crystal's valence edge, as the potential at the atoms farthest from the cores places it, and at the mesh's k-points. Each lowest_empty_level includes any fall that r²SCAN finds on a mesh with 3×3 points across the line, which catches valleys away from Γ. They include the shifts from the array's strain and its fault. Where has_gap is false, bands overlap or are partly filled. bands has up to four filled and four empty ones that reach into the gap (in a magnetic cell each is one spin's), each as its lowest and highest level, its filling, and at its end nearest mid-gap its shares within 2.3 bonds of the Si core and the C core (where an even spread gives 0.11).", "r²SCAN": {"crystal's_gap": 1.72, "highest_filled_level": 0.49, "lowest_empty_level": 1.85, "has_gap": true}, "HSE06": {"crystal's_gap": 2.23, "highest_filled_level": 0.53, "lowest_empty_level": 2.36, "has_gap": true, "bands": [[-0.13, 0.06, 1.0, 0.11, 0.1], [-0.09, 0.08, 1.0, 0.07, 0.17], [0.17, 0.53, 1.0, 0.9, 0.0]]}, "dielectric-dependent r²SCAN hybrid": {"crystal's_gap": 2.6, "highest_filled_level": 0.54, "lowest_empty_level": 2.74, "has_gap": true}}, "structure_in_r²SCAN": {"about": "z is along the line, and y normal to {111}. The atoms nearest to a core are given as element, x, y and z in Å from its middle, and Löwdin charge in e (less the cell's mean). Atoms count as bonded within 1.2 times the crystal's bond, and like ones that share no unlike neighbour within 1.22 times their covalent radii's sum and 1.4 bonds (1.5 if both lack a neighbour). A core is named after the element of most of its oddly bonded atoms.", "cell_ang": [[16.5, -15.12, 0.75], [15.63, 15.12, -0.66], [0.0, 0.0, 6.16]], "Si core": {"period_ang": 6.16, "in_6.16_ang_of_line": {"rings_of_3_4_5_or_7_atoms": {"5": 3}, "atoms_without_their_four_usual_neighbours": {"Si bonded to 3 C and 1 Si": 2}}, "shortest_and_longest_bonds_ang": {"Si–C": [1.84, 2.0], "Si–Si": [2.37, 2.37]}, "least_and_greatest_bond_angle_deg": [91, 124], "least_and_greatest_Voronoi_volume_percent_over_the_crystal's": [-4.6, 11.9], "electron's_potential_energy_around_it_over_the_far_atoms'_eV": 0.0, "atoms": ["Si 0.07 0.59 1.50 0.76", "Si 0.12 0.59 3.87 0.76", "C -1.46 -0.21 4.51 -1.04", "C -1.57 -0.24 1.40 -1.05", "C 1.65 -0.22 0.87 -1.04", "C 1.76 -0.25 3.96 -1.05", "C 0.12 2.41 4.25 -1.07", "C 0.09 2.41 1.17 -1.07", "Si -2.40 0.41 6.02 1.06", "Si -1.30 -2.07 4.78 1.03", "Si -2.43 0.40 2.95 1.05", "Si -1.32 -2.09 1.70 1.03", "Si 1.49 -2.11 0.56 1.04", "Si 1.52 -2.12 3.64 1.03", "Si 2.59 0.40 5.52 1.07", "Si 2.64 0.39 2.42 1.06", "C -0.33 -2.68 3.32 -1.01", "C -0.34 -2.69 0.25 -1.01", "Si -0.76 2.97 5.81 1.08", "Si -0.77 3.01 2.74 1.07", "C -2.49 2.29 2.85 -1.05", "C -2.50 2.29 5.93 -1.06", "Si 1.87 2.96 1.05 1.07", "Si 1.88 2.97 4.13 1.07", "C 2.72 2.29 2.56 -1.06", "C 2.72 2.30 5.64 -1.06"]}, "C core": {"period_ang": 6.16, "in_6.16_ang_of_line": {"rings_of_3_4_5_or_7_atoms": {"5": 3}, "atoms_without_their_four_usual_neighbours": {"C bonded to 1 C and 3 Si": 2}}, "shortest_and_longest_bonds_ang": {"Si–C": [1.81, 1.98], "C–C": [1.74, 1.74]}, "least_and_greatest_bond_angle_deg": [89, 128], "least_and_greatest_Voronoi_volume_percent_over_the_crystal's": [-6.5, 10.7], "electron's_potential_energy_around_it_over_the_far_atoms'_eV": -0.01, "atoms": ["C -0.18 -0.51 5.68 -0.77", "C -0.15 -0.52 1.26 -0.77", "Si 1.41 0.24 4.82 1.00", "Si 1.48 0.25 1.57 1.05", "Si -1.72 0.25 2.11 1.01", "Si -1.80 0.27 5.37 1.06", "C 2.27 -0.36 3.22 -1.02", "Si -0.18 -2.32 5.10 1.04", "Si -0.16 -2.33 1.84 1.04", "C 1.23 2.10 4.42 -1.02", "C 1.27 2.12 1.32 -1.03", "C 2.46 -0.38 0.11 -1.06", "C -2.57 -0.37 3.71 -1.03", "C -1.53 2.13 2.50 -1.03", "C -1.56 2.16 5.60 -1.04", "Si 0.30 2.72 2.78 1.02", "Si 0.28 2.74 5.87 1.03", "C -2.78 -0.36 0.66 -1.07", "C 0.66 -2.84 3.45 -1.03", "C 0.76 -3.02 0.36 -1.07", "Si 2.43 -2.24 3.31 1.05", "Si 2.47 -2.27 0.23 1.06", "C -1.93 -2.91 2.04 -1.06", "C -1.94 -2.92 5.15 -1.06", "Si -2.75 -2.26 3.62 1.05"]}}, "run_times": ["r²SCAN relaxations of a clean dipole's atoms and cell, in the DFT code, 3 runs (284 to 288 atoms): 300 to 485 s each on 8 vCPUs (AMD EPYC).", "r²SCAN band edges of a clean dipole, in the DFT code, 2 runs (288 atoms): 19 to 27 s each on 16 vCPUs (AMD EPYC).", "r²SCAN band edges of a clean dipole, in the DFT code (288 atoms): 13 s on one H100.", "r²SCAN single point of a clean dipole, with a search for lower electronic states, in the DFT code (288 atoms): 179 s on 8 vCPUs (AMD EPYC).", "HSE06 single point of a clean dipole, with a search for lower electronic states, in the DFT code (288 atoms): 23 s on one H200.", "dielectric-dependent r²SCAN hybrid single point of a clean dipole, with a search for lower electronic states, in the DFT code (288 atoms): 33 s on one H200.", "r²SCAN relaxations of the stacking fault alone, in the DFT code (12 atoms): 22 s on 8 vCPUs (AMD EPYC).", "a search for other forms of the cores, with the learned potential PET-MAD, 2 runs (284 to 288 atoms): 688 to 965 s each on 16 vCPUs (AMD EPYC).", "r²SCAN single point of the perfect supercell, with a search for lower electronic states, in the DFT code (288 atoms): 140 s on 8 vCPUs (AMD EPYC).", "HSE06 single point of the perfect supercell, with a search for lower electronic states, in the DFT code (288 atoms): 17 s on one H100.", "dielectric-dependent r²SCAN hybrid single point of the perfect supercell, with a search for lower electronic states, in the DFT code (288 atoms): 25 s on one H200."]}